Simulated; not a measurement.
{"material": "Cmc2₁ Y₃GaO₆(110) on Fm-3m MnS(100)", "family": "junctions of semiconductors and insulators", "design": {"substrate": "MnS", "film": "Y3GaO6", "fit": 1}, "method": "One abrupt interface between two stoichiometric slabs in vacuum, at 0 K, with the film strained to the substrate. Indices are on the axes of each space group's standard setting. Each crystal was relaxed beforehand in r²SCAN+rVV10 in VASP. The learned potential PET-MAD ranked its faces and endings, and with D3 chose the arrangement, and but for magnetic metals and some other magnets set the film's thinning and inner displacements and each slab's far face, which DFT holds as they are. r²SCAN+rVV10 in our DFT code (PAW, 480 eV, dipole correction) relaxed up to 6 Å on each side of the interface, and the same atoms of each slab alone, for up to three pairs of endings. The values are those of the pair with the highest work of separation less the cost of its two cuts, which is the potential's less what the bare slabs gain in DFT. Band edges are those of the unstrained bulk crystals in HSE06, plus any spin–orbit shift from r²SCAN in VASP, lined up by the atoms' potentials in each slab's middle, and followed to the interface along any field there.", "check_against_measurements": {"summary": "The valence offsets were compared with published measurements on 103 pairs, whatever face was measured, and the conduction offsets on 40, many of them derived from measured gaps. They were 0.91 and 0.93 eV off (root mean square). Half of the valence offsets were within 0.38 eV, but 19 missed by over 1 eV, and the worst by 3.9 eV. Sorted afterwards, those with a face that is said to be made neutral by a partly filled plane, or with a warning of a field, did no better than predicting no change, and those with a gap of over 6 eV were about 1.2 eV off. The work and the dipole are unchecked. About a fifth of the library was added after this comparison: most of its magnets, ordered alloys and semimetals, every crystal of over 24 atoms, and those with Pr, Nd or a noble gas.", "properties": {"valence offset": {"bar": "missed, with a mean error in a change of 0.92 eV, against a bar of 0.35 and 1.76 for predicting no change", "least_change_taken_as_resolved": "0.95 eV"}, "conduction offset": {"bar": "missed, with a mean error in a change of 0.70 eV, against a bar of 0.35 and 1.42 for predicting no change", "least_change_taken_as_resolved": "0.95 eV"}}}, "known_limit": "Our DFT code often warns that a k-mesh, which is shifted off Γ, lacks the crystal's symmetry. For 107 bulk crystals with that warning, the HSE06 gaps were within 0.1 eV of VASP's. Its effect on the slabs is untested.", "warnings": ["HSE06 can miss a magnet's gap by over 1 eV. It makes those of iron(III)'s and chromium(III)'s oxides too wide, and those of manganese(II)'s compounds too narrow.", "Nothing tests how far the two crystals would react in time, or whether this interface could be grown. Other faces, endings or oxygen contents can give very different values."], "substrate": {"formula": "MnS", "space_group": "Fm-3m", "lattice_lengths_A": [5.145, 5.145, 5.145], "face": "(100)", "cells_in_the_ending": 1, "outer_planes_before_relaxing": "Mn₂S₂, Mn₂S₂ at 2.6 Å", "on_the_relaxed_bare_face": "each element's outermost atom lies at a depth of 0.0 Å for S and 0.2 Å for Mn", "space_group_note": "The group is that without the spins. The cell was relaxed in a magnetic order of lower symmetry.", "hse06_gap_eV": 2.82, "r2scan_rvv10_gap_without_spin_orbit_coupling_eV": 1.64, "spin_orbit_coupling_included": false, "bare_ionisation_energy_eV": 5.33, "bare_electron_affinity_eV": 2.51}, "film": {"formula": "Y3GaO6", "space_group": "Cmc2_1", "lattice_lengths_A": [8.82, 11.061, 5.396], "face": "(110)", "cells_in_the_ending": 1, "outer_planes_before_relaxing": "O, YO at 0.4 Å, GaO at 1.1 Å, YO at 1.9 Å", "on_the_relaxed_bare_face": "each element's outermost atom lies at a depth of 0.0 Å for O, 0.3 Å for Y and 0.7 Å for Ga", "note": "The lattice lengths are the unstrained crystal's, and the bare levels the strained film's.", "hse06_gap_eV": 5.43, "r2scan_rvv10_gap_without_spin_orbit_coupling_eV": 4.34, "spin_orbit_coupling_included": true, "bare_ionisation_energy_eV": 6.36, "bare_electron_affinity_eV": 0.92}, "fit": "2 cells of Y₃GaO₆(110) on 3 of MnS(100), with [1-10] along [01-1], in 79.4 Å² and 204 atoms; the film is strained by +2.6% and +1.4% in the plane and −1.7% along its normal", "values": {"valence_offset_eV": -2.62, "conduction_offset_eV": -0.0, "work_of_separation_J_per_m2": 1.0, "shortest_distance_across_A": 2.13, "interface_dipole_eV": -1.59, "alignment": "between types I and II, as the two conduction edges are nearly level"}, "standard_errors": {}, "definitions": {"valence_offset_eV": "The film's valence edge less the substrate's.", "conduction_offset_eV": "The film's conduction edge less the substrate's.", "work_of_separation_J_per_m2": "The energy to part the interface into two relaxed slabs, with the film still strained.", "shortest_distance_across_A": "The shortest distance between an atom of the substrate and one of the film.", "interface_dipole_eV": "How far joining raises the film's levels against the substrate's, from where a common vacuum level puts them."}, "search": ["the learned potential PET-MAD, with D3's dispersion, relaxed 32 placings, and has a work of separation of 1.09 J/m² for this one", "MnS ends, before relaxing and in one cell of its face, in Mn₂S₂, Mn₂S₂ at 2.6 Å", "Y₃GaO₆ ends, before relaxing and in one cell of its face, in O, YO at 0.4 Å, GaO at 1.1 Å, YO at 1.9 Å", "the potential has no spin, and was given Mg in place of Mn"], "other_endings": [], "bonding": "shortest distance across 2.13 Å (O–Mn, the film's atom first); contacts within 1.17 times their covalent radii and 0.7 Å of both atoms' shortest: O–Mn 5.0 per nm² at 2.13–2.18 Å, Y–S 3.8 per nm² at 2.67–3.05 Å", "magnetism": ["bulk MnS is antiferromagnetic, with 4.3 µB on Mn, which came lowest from 3 collinear starts in VASP's r²SCAN before it was relaxed, by 76 meV for each magnetic atom; longer and non-collinear orders weren't tried, and the real crystal's may differ", "in our DFT code's spheres, which differ from VASP's, its magnetic atoms nearest the interface have 4.0 to 4.2 µB on Mn, against 4.3 µB on Mn at the bare face; inside the slab they have 4.2 to 4.3 µB on Mn", "MnS's cells are counted as magnetic ones, and its slab's moments needn't cancel", "with spins started as in the bulk, the joined cell has 0.0 µB, and its parts 0.0"], "moments_of_the_structures_atoms_bohr_magnetons": [4.29, 0.03, -4.29, -0.03, 4.3, -0.01, -4.3, 0.01, 4.29, 0.0, -4.29, -0.0, 4.28, 0.0, -4.28, 0.0, 4.3, 0.0, -4.29, 0.0, 4.28, -0.01, -4.24, 0.0, 4.0, -0.02, -4.02, 0.02, 4.29, 0.03, -4.29, -0.03, 4.3, -0.01, -4.3, 0.01, 4.29, 0.0, -4.29, -0.0, 4.28, -0.0, -4.28, 0.0, 4.23, 0.0, -4.22, 0.0, 4.25, 0.01, -4.28, -0.02, 4.12, -0.02, -4.15, 0.02, 4.29, 0.03, -4.29, -0.03, 4.3, -0.01, -4.3, 0.01, 4.29, 0.0, -4.29, -0.0, 4.29, -0.0, -4.28, 0.0, 4.29, -0.0, -4.29, 0.0, 4.31, -0.01, -4.29, 0.01, 4.05, -0.02, -4.09, 0.02, 0.0, -0.0, -0.0, 0.0, -0.0, 0.0, -0.0, 0.0, -0.0, 0.0, -0.0, 0.0, 0.0, 0.0, 0.0, -0.0, -0.0, -0.0, 0.0, -0.0, -0.0, 0.0, -0.0, -0.0, -0.0, 0.0, 0.0, 0.0, 0.0, -0.0, -0.0, 0.0, -0.0, -0.0, 0.0, -0.0, 0.0, -0.0, -0.0, -0.0, 0.0, -0.0, -0.0, -0.0, -0.0, 0.0, 0.0, -0.0, 0.0, 0.0, 0.0, -0.0, 0.0, 0.0, 0.0, -0.0, 0.0, -0.03, 0.0, 0.03, -0.0, -0.0, -0.0, -0.0, -0.0, 0.0, -0.0, 0.0, -0.0, 0.0, -0.0, 0.0, 0.0, -0.0, 0.0, -0.0, -0.0, -0.0, 0.0, -0.0, -0.0, -0.0, -0.0, 0.0, -0.0, 0.0, 0.0, 0.0, 0.0, -0.0, -0.0, 0.0, -0.0, -0.0, 0.0, -0.0, 0.0, -0.0, -0.0, -0.0, 0.0, -0.0, 0.0, 0.0, -0.0, 0.0, 0.0, -0.0, 0.0, 0.0, 0.0, -0.0, 0.0, 0.0, 0.0, -0.0, -0.0, -0.03, 0.0, 0.03], "structure": {"cell_A": [[0.0, 7.261, 0.0], [-10.938, 0.0, 0.0], [0.0, 0.0, 50.4]], "symbols": "Mn S Mn S Mn S Mn S Mn S Mn S Mn S Mn S Mn S Mn S Mn S Mn S Mn S Mn S Mn S Mn S Mn S Mn S Mn S Mn S Mn S Mn S Mn S Mn S Mn S Mn S Mn S Mn S Mn S Mn S Mn S Mn S Mn S Mn S Mn S Mn S Mn S Mn S Mn S Mn S Mn S Mn S O Y O Ga O Y O O Y O O Y O O Y O Ga O Y O O Y O Ga O Y O O Y O O Y O O Y O Ga O Y O O Y O Ga O Y O O Y O O Y O O Y O Ga O Y O O Y O Ga O Y O O Y O O Y O O Y O Ga O Y O O Y O Ga O Y O O Y O O Y O O Y O Ga O Y O O Y O Ga O Y O O Y O O Y O O Y O Ga O Y O", "substrate_atoms": 84, "positions_from_the_learned_potential_A": [[-7.29, 3.57, 6.76], [-5.47, 5.38, 6.57], [-7.29, 7.2, 6.76], [-5.47, 1.75, 6.57], [-5.47, 5.38, 9.19], [-7.29, 7.2, 9.27], [-5.47, 1.75, 9.19], [-7.29, 3.57, 9.28], [-7.29, 7.2, 11.85], [-5.47, 1.75, 11.85], [-7.29, 3.57, 11.85], [-5.47, 5.38, 11.85], [-5.47, 1.77, 14.42], [-7.29, 3.58, 14.42], [-5.47, 5.4, 14.42], [-7.29, 7.21, 14.42], [-7.29, 3.6, 16.99], [-5.47, 5.41, 16.99], [-7.29, 7.23, 16.99], [-5.47, 1.78, 16.99], [-5.51, 5.42, 19.61], [-7.31, 7.21, 19.64], [-5.49, 1.78, 19.55], [-7.3, 3.62, 19.65], [-7.2, 0.13, 22.28], [-5.34, 1.76, 22.04], [-7.16, 3.41, 22.28], [-5.4, 5.43, 22.34], [-3.65, 3.57, 6.76], [-1.82, 5.38, 6.57], [-3.65, 7.2, 6.76], [-1.82, 1.75, 6.57], [-1.82, 5.38, 9.19], [-3.65, 7.2, 9.27], [-1.82, 1.75, 9.19], [-3.65, 3.57, 9.28], [-3.65, 7.2, 11.85], [-1.82, 1.75, 11.85], [-3.65, 3.57, 11.85], [-1.82, 5.38, 11.85], [-1.82, 1.77, 14.42], [-3.65, 3.58, 14.42], [-1.82, 5.4, 14.42], [-3.65, 7.21, 14.42], [-3.65, 3.6, 16.99], [-1.82, 5.41, 16.99], [-3.65, 7.23, 16.99], [-1.82, 1.78, 16.99], [-1.77, 5.4, 19.52], [-3.63, 7.21, 19.48], [-1.78, 1.8, 19.59], [-3.65, 3.62, 19.5], [-3.67, 7.25, 21.89], [-1.94, 1.81, 22.17], [-3.71, 3.58, 21.94], [-1.9, 5.4, 22.07], [-0.0, 3.57, 6.76], [-9.12, 5.38, 6.57], [-0.0, 7.2, 6.76], [-9.12, 1.75, 6.57], [-9.12, 5.38, 9.19], [-0.0, 7.2, 9.27], [-9.12, 1.75, 9.19], [-0.0, 3.57, 9.28], [-10.94, 7.2, 11.85], [-9.12, 1.75, 11.85], [-10.94, 3.57, 11.85], [-9.12, 5.38, 11.85], [-9.12, 1.77, 14.42], [-10.94, 3.58, 14.42], [-9.12, 5.4, 14.42], [-10.94, 7.21, 14.42], [-10.94, 3.6, 16.99], [-9.12, 5.41, 16.99], [-10.94, 7.23, 16.99], [-9.12, 1.78, 16.99], [-9.13, 5.41, 19.7], [-10.93, 7.22, 19.66], [-9.13, 1.79, 19.69], [-10.92, 3.6, 19.64], [-0.05, 0.07, 22.4], [-9.12, 1.78, 22.26], [-10.94, 3.48, 22.55], [-9.15, 5.42, 22.49], [-3.75, 4.78, 43.83], [-4.43, 6.85, 43.56], [-3.64, 1.58, 43.57], [-4.42, 3.2, 43.11], [-6.22, 3.09, 42.78], [-7.42, 4.89, 42.21], [-6.13, 6.88, 42.32], [-3.33, 6.67, 41.77], [-2.13, 1.41, 41.71], [-3.42, 3.37, 41.46], [-6.2, 4.78, 40.35], [-4.9, 6.84, 40.18], [-6.14, 1.5, 39.97], [-3.42, 1.23, 39.72], [-4.65, 3.11, 39.59], [-3.59, 5.18, 38.99], [-7.23, 5.01, 38.83], [-6.29, 6.53, 38.24], [-7.41, 1.26, 38.12], [-6.47, 3.67, 37.76], [-3.73, 2.92, 37.29], [-4.68, 5.34, 36.93], [-3.55, 0.06, 36.81], [-4.49, 1.58, 36.22], [-6.32, 1.39, 36.07], [-7.4, 3.46, 35.5], [-6.17, 5.36, 35.31], [-3.42, 5.05, 35.13], [-2.18, 7.02, 34.85], [-3.5, 1.84, 34.66], [-6.24, 3.13, 33.61], [-4.92, 5.22, 33.42], [-6.15, 7.18, 33.14], [-3.43, 6.87, 32.96], [-4.67, 1.52, 32.77], [-3.58, 3.59, 32.2], [-7.23, 3.4, 32.05], [-6.29, 4.91, 31.46], [-7.41, 6.9, 31.35], [-6.47, 2.06, 30.98], [-3.73, 1.3, 30.51], [-4.68, 3.72, 30.15], [-3.55, 5.71, 30.03], [-4.5, 7.22, 29.47], [-6.32, 7.06, 29.26], [-7.39, 1.85, 28.65], [-6.13, 3.73, 28.51], [-3.43, 3.47, 28.26], [-2.18, 5.39, 28.09], [-3.54, 0.21, 27.9], [-6.17, 1.67, 26.65], [-4.85, 3.6, 26.56], [-6.06, 5.53, 26.43], [-3.38, 5.34, 25.99], [-4.7, 0.06, 26.03], [-3.42, 1.79, 25.34], [-7.35, 1.81, 25.12], [-6.75, 3.35, 24.33], [-7.38, 5.37, 24.69], [-6.87, 0.21, 24.33], [-9.22, 4.78, 43.83], [-9.9, 6.85, 43.56], [-9.11, 1.58, 43.57], [-9.89, 3.2, 43.11], [-0.75, 3.09, 42.78], [-1.95, 4.89, 42.21], [-0.66, 6.88, 42.32], [-8.8, 6.67, 41.77], [-7.6, 1.41, 41.71], [-8.89, 3.37, 41.46], [-0.73, 4.78, 40.35], [-10.37, 6.84, 40.18], [-0.67, 1.5, 39.97], [-8.89, 1.23, 39.72], [-10.12, 3.11, 39.59], [-9.06, 5.18, 38.99], [-1.76, 5.01, 38.83], [-0.82, 6.53, 38.24], [-1.94, 1.26, 38.12], [-1.0, 3.67, 37.76], [-9.2, 2.92, 37.29], [-10.15, 5.34, 36.93], [-9.02, 0.06, 36.81], [-9.96, 1.58, 36.22], [-0.85, 1.39, 36.07], [-1.93, 3.46, 35.5], [-0.7, 5.36, 35.31], [-8.89, 5.05, 35.13], [-7.65, 7.02, 34.85], [-8.97, 1.84, 34.66], [-0.77, 3.13, 33.61], [-10.39, 5.22, 33.42], [-0.68, 7.18, 33.14], [-8.9, 6.87, 32.96], [-10.14, 1.52, 32.77], [-9.05, 3.59, 32.2], [-1.76, 3.4, 32.05], [-0.82, 4.91, 31.46], [-1.94, 6.9, 31.35], [-1.0, 2.06, 30.98], [-9.2, 1.3, 30.51], [-10.15, 3.72, 30.15], [-9.02, 5.71, 30.03], [-9.97, 7.22, 29.5], [-0.86, 7.07, 29.26], [-1.93, 1.85, 28.63], [-0.71, 3.72, 28.56], [-8.86, 3.46, 28.37], [-7.63, 5.39, 28.1], [-8.91, 0.21, 27.99], [-0.78, 1.63, 26.71], [-10.33, 3.57, 26.63], [-0.61, 5.57, 26.56], [-8.89, 5.33, 26.18], [-10.14, 0.05, 26.16], [-9.06, 1.94, 25.71], [-1.61, 1.77, 24.95], [-0.7, 3.42, 24.54], [-1.68, 5.4, 24.72], [-0.71, 0.16, 24.37]], "relaxed_positions_A": [[-7.29, 3.57, 6.76], [-5.47, 5.38, 6.57], [-7.29, 7.2, 6.76], [-5.47, 1.75, 6.57], [-5.47, 5.38, 9.19], [-7.29, 7.2, 9.27], [-5.47, 1.75, 9.19], [-7.29, 3.57, 9.28], [-7.29, 7.2, 11.85], [-5.47, 1.75, 11.85], [-7.29, 3.57, 11.85], [-5.47, 5.38, 11.85], [-5.47, 1.77, 14.42], [-7.29, 3.58, 14.42], [-5.47, 5.4, 14.42], [-7.29, 7.21, 14.42], [-7.29, 3.6, 16.99], [-5.47, 5.41, 16.99], [-7.29, 7.23, 16.99], [-5.47, 1.78, 16.99], [-5.51, 5.4, 19.62], [-7.31, 7.2, 19.64], [-5.49, 1.76, 19.54], [-7.31, 3.61, 19.66], [-7.19, 0.17, 22.23], [-5.32, 1.77, 22.03], [-7.15, 3.4, 22.24], [-5.41, 5.44, 22.32], [-3.65, 3.57, 6.76], [-1.82, 5.38, 6.57], [-3.65, 7.2, 6.76], [-1.82, 1.75, 6.57], [-1.82, 5.38, 9.19], [-3.65, 7.2, 9.27], [-1.82, 1.75, 9.19], [-3.65, 3.57, 9.28], [-3.65, 7.2, 11.85], [-1.82, 1.75, 11.85], [-3.65, 3.57, 11.85], [-1.82, 5.38, 11.85], [-1.82, 1.77, 14.42], [-3.65, 3.58, 14.42], [-1.82, 5.4, 14.42], [-3.65, 7.21, 14.42], [-3.65, 3.6, 16.99], [-1.82, 5.41, 16.99], [-3.65, 7.23, 16.99], [-1.82, 1.78, 16.99], [-1.76, 5.39, 19.51], [-3.64, 7.2, 19.47], [-1.78, 1.79, 19.59], [-3.66, 3.62, 19.48], [-3.65, 7.27, 21.87], [-1.94, 1.83, 22.13], [-3.69, 3.63, 21.9], [-1.91, 5.41, 22.03], [-0.0, 3.57, 6.76], [-9.12, 5.38, 6.57], [-0.0, 7.2, 6.76], [-9.12, 1.75, 6.57], [-9.12, 5.38, 9.19], [-0.0, 7.2, 9.27], [-9.12, 1.75, 9.19], [-0.0, 3.57, 9.28], [-10.94, 7.2, 11.85], [-9.12, 1.75, 11.85], [-10.94, 3.57, 11.85], [-9.12, 5.38, 11.85], [-9.12, 1.77, 14.42], [-10.94, 3.58, 14.42], [-9.12, 5.4, 14.42], [-10.94, 7.21, 14.42], [-10.94, 3.6, 16.99], [-9.12, 5.41, 16.99], [-10.94, 7.23, 16.99], [-9.12, 1.78, 16.99], [-9.14, 5.4, 19.72], [-10.93, 7.22, 19.65], [-9.14, 1.79, 19.67], [-10.92, 3.6, 19.63], [-0.04, 0.1, 22.36], [-9.11, 1.79, 22.25], [-10.92, 3.48, 22.51], [-9.2, 5.42, 22.48], [-3.74, 4.78, 43.81], [-4.43, 6.85, 43.54], [-3.63, 1.59, 43.56], [-4.41, 3.2, 43.1], [-6.21, 3.09, 42.77], [-7.41, 4.9, 42.2], [-6.13, 6.88, 42.3], [-3.32, 6.67, 41.76], [-2.13, 1.41, 41.69], [-3.41, 3.37, 41.44], [-6.19, 4.78, 40.33], [-4.9, 6.84, 40.17], [-6.14, 1.5, 39.95], [-3.42, 1.23, 39.71], [-4.64, 3.12, 39.58], [-3.59, 5.19, 38.97], [-7.22, 5.02, 38.81], [-6.29, 6.53, 38.23], [-7.41, 1.26, 38.11], [-6.46, 3.68, 37.74], [-3.73, 2.92, 37.28], [-4.67, 5.34, 36.91], [-3.55, 0.06, 36.79], [-4.49, 1.58, 36.21], [-6.31, 1.39, 36.05], [-7.4, 3.46, 35.49], [-6.16, 5.37, 35.3], [-3.41, 5.06, 35.11], [-2.18, 7.02, 34.83], [-3.49, 1.84, 34.65], [-6.23, 3.14, 33.59], [-4.91, 5.23, 33.41], [-6.15, 7.19, 33.13], [-3.43, 6.88, 32.95], [-4.66, 1.52, 32.75], [-3.58, 3.59, 32.19], [-7.22, 3.4, 32.03], [-6.29, 4.92, 31.45], [-7.41, 6.9, 31.33], [-6.46, 2.06, 30.97], [-3.73, 1.31, 30.5], [-4.67, 3.72, 30.13], [-3.55, 5.71, 30.02], [-4.5, 7.22, 29.46], [-6.32, 7.06, 29.25], [-7.39, 1.86, 28.65], [-6.13, 3.73, 28.49], [-3.42, 3.48, 28.26], [-2.18, 5.4, 28.07], [-3.53, 0.21, 27.89], [-6.17, 1.65, 26.67], [-4.85, 3.59, 26.55], [-6.06, 5.53, 26.4], [-3.38, 5.35, 25.99], [-4.7, 0.05, 26.02], [-3.44, 1.83, 25.39], [-7.34, 1.81, 25.14], [-6.72, 3.34, 24.35], [-7.38, 5.37, 24.65], [-6.86, 0.22, 24.33], [-9.21, 4.78, 43.81], [-9.9, 6.85, 43.54], [-9.1, 1.59, 43.56], [-9.88, 3.2, 43.1], [-0.74, 3.09, 42.77], [-1.94, 4.9, 42.2], [-0.66, 6.88, 42.3], [-8.79, 6.67, 41.76], [-7.6, 1.41, 41.69], [-8.88, 3.37, 41.44], [-0.72, 4.78, 40.33], [-10.37, 6.84, 40.17], [-0.67, 1.5, 39.95], [-8.89, 1.23, 39.71], [-10.11, 3.12, 39.58], [-9.05, 5.19, 38.97], [-1.76, 5.02, 38.81], [-0.82, 6.53, 38.23], [-1.94, 1.26, 38.11], [-0.99, 3.68, 37.74], [-9.2, 2.92, 37.28], [-10.14, 5.34, 36.91], [-9.02, 0.06, 36.79], [-9.96, 1.58, 36.21], [-0.85, 1.39, 36.05], [-1.93, 3.46, 35.49], [-0.69, 5.37, 35.3], [-8.88, 5.06, 35.11], [-7.65, 7.02, 34.83], [-8.96, 1.84, 34.65], [-0.76, 3.14, 33.59], [-10.38, 5.23, 33.41], [-0.68, 7.19, 33.13], [-8.9, 6.88, 32.95], [-10.13, 1.52, 32.75], [-9.05, 3.59, 32.19], [-1.76, 3.4, 32.03], [-0.82, 4.92, 31.45], [-1.94, 6.9, 31.33], [-0.99, 2.06, 30.97], [-9.2, 1.31, 30.5], [-10.14, 3.72, 30.13], [-9.02, 5.71, 30.02], [-9.97, 7.22, 29.48], [-0.86, 7.06, 29.25], [-1.93, 1.85, 28.64], [-0.7, 3.73, 28.54], [-8.86, 3.47, 28.36], [-7.63, 5.39, 28.08], [-8.91, 0.21, 27.97], [-0.77, 1.62, 26.73], [-10.34, 3.58, 26.62], [-0.61, 5.57, 26.52], [-8.88, 5.34, 26.15], [-10.14, 0.05, 26.14], [-9.06, 1.95, 25.7], [-1.63, 1.78, 25.0], [-0.73, 3.4, 24.56], [-1.69, 5.4, 24.69], [-0.75, 0.18, 24.38]], "largest_force_eV_per_A": 0.077}, "run_times": ["structure search with the learned potential PET-MAD and D3 (204 atoms): 466 s on 16 vCPUs (AMD EPYC).", "r²SCAN+rVV10 potentials and edges of a bulk crystal in our DFT code, 2 runs (4 to 20 atoms): 8 to 9 s each on 16 vCPUs (AMD EPYC).", "HSE06 band edges of a bulk crystal in our DFT code (4 atoms): 10 s on 16 vCPUs (Intel Xeon).", "HSE06 band edges of a bulk crystal in our DFT code (20 atoms): 7 s on 60 vCPUs (AMD EPYC).", "r²SCAN+rVV10 relaxation of a slab in our DFT code, 3 runs (84 to 204 atoms): 65 to 757 s each on 16 vCPUs (AMD EPYC).", "r²SCAN+rVV10 single point of a slab in our DFT code (204 atoms): 509 s on 60 vCPUs (Intel Xeon).", "r²SCAN+rVV10 single point of a slab in our DFT code, 2 runs (84 to 120 atoms): 50 to 66 s each on 16 vCPUs (AMD EPYC)."]}